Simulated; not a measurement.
{"material": "P6₃/mcm Zr₅Si₃(10-10) on P-4m2 HgCdTe₂(100) [zincblende (110)]", "family": "metals on semiconductors and insulators", "design": {"substrate": "HgCdTe2", "film": "Zr5Si3", "fit": 1}, "method": "One abrupt interface between two stoichiometric slabs in vacuum, at 0 K, with the film strained to the substrate. Indices are on the axes of each space group's standard setting. Each crystal was relaxed beforehand in r²SCAN+rVV10 in VASP. The learned potential PET-MAD ranked its faces and endings, and with D3 chose the arrangement, and but for magnetic metals and some other magnets set the film's thinning and inner displacements and each slab's far face, which DFT holds as they are. r²SCAN+rVV10 in our DFT code (PAW, 480 eV, dipole correction) relaxed up to 6 Å on each side of the interface, and the same atoms of each slab alone, for up to three pairs of endings. The values are those of the pair with the highest work of separation less the cost of its two cuts, which is the potential's less what the bare slabs gain in DFT. Band edges are those of the unstrained bulk crystals in HSE06, plus any spin–orbit shift from r²SCAN in VASP, lined up by the atoms' potentials in each slab's middle, and followed to the interface along any field there.", "check_against_measurements": {"summary": "The barriers were compared with published measurements on 249 pairs, whatever face was measured and with a pair's two barriers related by its measured gap, and were 0.45 eV off for electrons and 0.53 for holes (root mean square), with the largest misses on wide gaps. Their differences between two substrates under one metal beat predicting none, though for electrons only narrowly without the gaps of over 5 eV, but those between two metals on one substrate didn't: they were 0.44 eV off against 0.38, though 70% of those measured at 0.2 eV or more had the right sign. The works were compared with those of 62 pairs, mostly from liquid drops on ceramics or glass and then raised by 28% (the median by which the solid metals' calculated surface energies exceed their liquids' measured surface tensions), and were 0.76 J/m² too high on average, most of all on nitrides, SiC and diamond, and their differences were worse than predicting none (1.04 against 0.54 J/m²). The dipole is unchecked. Where two metals' barriers were calculated to differ by 0.65 eV or more, the measured difference was typically a third of that, so a ranking of metals is the calculation's, and may not hold in real contacts. The 25 electron barriers that were calculated at 0.6 eV or less, with 1.5 eV or more for holes, were 0.5 eV too low on average. About a fifth of the library was added after this comparison: most of its magnets, ordered alloys and semimetals, every crystal of over 24 atoms, and those with Pr, Nd or a noble gas. Eleven electron barriers with those metals, seven of them Cr's, were then 0.77 eV off, or 0.43 without Cr on BN, which was 2.2 eV too low. Three more were stopped unfinished.", "properties": {"electron barrier": {"bar": "missed, with an error in a change of substrate of 0.63 eV, against a bar of 0.40 and 1.31 for predicting no change", "least_change_taken_as_resolved": "0.65 eV"}, "hole barrier": {"bar": "missed, with an error in a change of substrate of 0.80 eV, against a bar of 0.40 and 1.71 for predicting no change", "least_change_taken_as_resolved": "0.8 eV"}}, "failed": {"a barrier's change between two metals on one substrate": "an error of 0.44 eV, against a bar of 0.40 and 0.38 for predicting no change", "work of separation": "an error in a change of 1.04 J/m², against a bar of 0.45 and 0.54 for predicting no change"}}, "known_limit": "Against measurements of liquid metals on crystals with a gap, this method's works of separation did worse than predicting no change. They are those of ideal, clean faces, and can be many times the measured ones, above all on diamond, SiC and nitrides.", "warnings": ["Spin–orbit coupling may close or invert HgCdTe₂'s gap, which these edges don't allow for, so they may be out by a few tenths of an eV.", "Under this face, HgCdTe₂'s ordered cell has planes with unlike shares of Hg and Cd, where a random alloy's are alike. So its bare levels and the values belong to this ordering and ending, and needn't be the alloy's.", "HgCdTe₂ is a small ordered cell, which stands for a crystal whose mixed atoms are usually disordered. Its gap and band edges may differ from a random one's by a few tenths of an eV.", "Nothing tests how far the two crystals would react in time, or whether this interface could be grown. Other faces, endings or oxygen contents can give very different values."], "caution": "Some of these results are doubtful; see the notes after them.", "substrate": {"formula": "HgCdTe2", "space_group": "P-4m2", "lattice_lengths_A": [4.609, 4.609, 6.555], "face": "(100)", "cells_in_the_ending": 1, "outer_planes_before_relaxing": "HgTe, CdTe at 2.3 Å", "on_the_relaxed_bare_face": "each element's outermost atom lies at a depth of 0.0 Å for Te, 0.8 Å for Hg and 2.4 Å for Cd", "hse06_gap_eV": 0.43, "r2scan_rvv10_gap_without_spin_orbit_coupling_eV": 0.29, "spin_orbit_coupling_included": true, "bare_ionisation_energy_eV": 5.21, "bare_electron_affinity_eV": 4.77}, "film": {"formula": "Zr5Si3", "space_group": "P6_3/mcm", "lattice_lengths_A": [7.985, 7.985, 5.552], "face": "(10-10)", "cells_in_the_ending": 1, "outer_planes_before_relaxing": "Zr₂, Zr₂ at 0.5 Å, Si₂ at 0.9 Å, Si₂ at 2.5 Å", "on_the_relaxed_bare_face": "each element's outermost atom lies at a depth of 0.0 Å for Zr and 0.5 Å for Si", "note": "The lattice lengths are the unstrained crystal's, and the bare levels the strained film's.", "bare_work_function_eV": 3.5}, "fit": "2 cells of Zr₅Si₃(10-10) on 3 of HgCdTe₂(100), with [1-210] along [011], in 90.6 Å² and 124 atoms; the film is strained by +1.9% and +0.3% in the plane and −0.5% along its normal", "values": {"electron_barrier_eV": -0.38, "hole_barrier_eV": 0.81, "work_of_separation_J_per_m2": 2.25, "shortest_distance_across_A": 2.88, "interface_dipole_eV": -0.89}, "standard_errors": {"electron_barrier_eV": 0.38, "hole_barrier_eV": 0.38, "interface_dipole_eV": 0.38}, "definitions": {"electron_barrier_eV": "The substrate's conduction edge less the Fermi level.", "hole_barrier_eV": "The Fermi level less the substrate's valence edge.", "work_of_separation_J_per_m2": "The energy to part the interface into two relaxed slabs, with the film still strained.", "shortest_distance_across_A": "The shortest distance between an atom of the substrate and one of the film.", "interface_dipole_eV": "How far joining raises the film's levels against the substrate's, from where a common vacuum level puts them.", "standard_errors": "Rough allowances for tied endings, a field in a slab, charge in r²SCAN's bands or a semimetal's gap on the k-mesh. They aren't statistical, and leave out the method's own error."}, "search": ["the learned potential PET-MAD, with D3's dispersion, relaxed 48 placings of 6 pairs of endings, and has a work of separation of 2.23 J/m² for this one", "HgCdTe₂ ends, before relaxing and in one cell of its face, in HgTe, CdTe at 2.3 Å", "Zr₅Si₃ ends, before relaxing and in one cell of its face, in Zr₂, Zr₂ at 0.5 Å, Si₂ at 0.9 Å, Si₂ at 2.5 Å", "HgCdTe₂'s indices are on its ordered cell's axes, and its (100) is the (110) face of its parent zincblende"], "other_endings": ["in the same DFT with HgCdTe₂ ending in CdTe, HgTe at 2.3 Å, which ranks 0.34 J/m² behind: electron barrier −0.47 eV, hole barrier 0.90 eV, dipole −0.69 eV and work of separation 1.91 J/m², with a bare ionisation energy of 5.10 eV for HgCdTe₂ and Zr–Te nearest across (its joined cell's furthest atom, of Cd, moved 1.53 Å; less sure, for charge in r²SCAN's own bands, a negative barrier, a rearranged joined cell and the start of a reaction or of mixing)", "in the same DFT with Zr₅Si₃ ending in Zr₂Si₂, Zr₂ at 1.8 Å, Zr₂ at 2.3 Å, Si₂ at 2.7 Å, which ranks 0.75 J/m² behind: electron barrier −0.37 eV, hole barrier 0.81 eV, dipole −0.66 eV and work of separation 1.52 J/m², with a bare work function of 3.74 eV for Zr₅Si₃ and Si–Te nearest across (its joined cell's furthest atom, of Te, moved 2.38 Å; less sure, for charge in r²SCAN's own bands, a negative barrier, a rearranged joined cell and the start of a reaction or of mixing)"], "bonding": "shortest distance across 2.88 Å (Zr–Te, the film's atom first); contacts within 1.17 times their covalent radii and 0.7 Å of both atoms' shortest: Zr–Te 8.8 per nm² at 2.88–3.03 Å, Zr–Hg 7.7 per nm² at 2.91–3.19 Å", "structure": {"cell_A": [[4.609, 6.555, 0.0], [-9.218, 6.555, 0.0], [0.0, 0.0, 50.4]], "symbols": "Cd Te Hg Te Cd Te Hg Te Cd Te Hg Te Cd Te Hg Te Cd Te Hg Te Cd Te Hg Te Cd Te Hg Te Cd Te Hg Te Cd Te Hg Te Cd Te Hg Te Cd Te Hg Te Cd Te Hg Te Cd Te Hg Te Cd Te Hg Te Cd Te Hg Te Zr Zr Si Si Zr Zr Zr Zr Si Si Si Si Zr Zr Zr Zr Zr Zr Si Si Zr Zr Zr Zr Si Si Si Si Zr Zr Zr Zr Zr Zr Si Si Zr Zr Zr Zr Si Si Si Si Zr Zr Zr Zr Zr Zr Si Si Zr Zr Zr Zr Si Si Si Si Zr Zr Zr Zr", "substrate_atoms": 60, "positions_from_the_learned_potential_A": [[-2.3, 9.4, 8.45], [-4.61, 8.07, 7.62], [-4.61, 6.68, 10.05], [-6.91, 4.98, 10.22], [-2.3, 9.83, 12.47], [-4.61, 8.2, 12.47], [-4.61, 6.56, 14.77], [-2.3, 11.46, 14.77], [-2.3, 9.83, 17.08], [-4.61, 8.2, 17.08], [-4.61, 6.56, 19.38], [-2.3, 11.46, 19.38], [-2.3, 9.83, 21.69], [-4.61, 8.2, 21.69], [-4.61, 6.56, 23.99], [-2.3, 11.46, 23.99], [-2.38, 9.92, 26.3], [-4.61, 8.18, 26.35], [-3.46, 7.61, 28.89], [-6.35, 4.72, 28.7], [-6.91, 9.4, 8.45], [0.0, 1.51, 7.62], [0.0, 0.12, 10.05], [2.31, 4.98, 10.22], [2.3, 3.28, 12.47], [-0.0, 1.65, 12.47], [0.0, 0.0, 14.77], [2.3, 4.91, 14.77], [2.3, 3.28, 17.08], [-0.0, 1.65, 17.08], [0.0, 0.0, 19.38], [2.3, 4.91, 19.38], [2.3, 3.28, 21.69], [-0.0, 1.65, 21.69], [0.0, 0.0, 23.99], [2.3, 4.91, 23.99], [-6.92, 9.79, 26.23], [-0.07, 1.72, 26.2], [-0.11, 0.36, 28.66], [1.84, 4.21, 28.94], [-2.3, 2.85, 8.45], [0.0, 8.07, 7.62], [0.0, 6.68, 10.05], [-2.3, 4.98, 10.22], [-2.3, 3.28, 12.47], [0.0, 8.2, 12.47], [0.0, 6.56, 14.77], [-2.3, 4.91, 14.77], [-2.3, 3.28, 17.08], [0.0, 8.2, 17.08], [0.0, 6.56, 19.38], [-2.3, 4.91, 19.38], [-2.3, 3.28, 21.69], [0.0, 8.2, 21.69], [0.0, 6.56, 23.99], [-2.3, 4.91, 23.99], [-2.45, 3.27, 26.24], [-0.09, 8.14, 26.37], [1.19, 7.45, 28.8], [-1.97, 4.63, 28.86], [-0.02, 2.19, 42.78], [-4.86, 10.06, 42.78], [1.55, 4.42, 42.77], [-6.43, 7.83, 42.77], [2.74, 6.12, 41.13], [-7.62, 6.13, 41.13], [-4.74, 7.76, 40.51], [-7.05, 9.4, 40.51], [-4.49, 10.58, 40.19], [-0.39, 1.67, 40.19], [1.92, 4.95, 38.65], [-6.8, 7.29, 38.65], [-2.44, 11.04, 38.27], [-4.74, 12.68, 38.28], [-5.31, 9.42, 37.72], [0.43, 2.84, 37.72], [2.19, 5.34, 35.98], [-7.07, 6.91, 35.98], [-0.78, 1.11, 35.98], [-4.1, 11.14, 35.98], [0.43, 2.86, 34.27], [-5.33, 9.41, 34.27], [-2.43, 11.05, 33.7], [-4.75, 12.69, 33.7], [-6.82, 7.31, 33.32], [1.89, 4.94, 33.27], [-0.4, 1.73, 31.8], [-4.47, 10.57, 31.81], [-4.77, 7.75, 31.53], [-7.02, 9.39, 31.42], [-7.62, 6.1, 30.91], [2.76, 6.14, 30.91], [-4.63, 5.47, 42.78], [-0.25, 6.78, 42.78], [-3.06, 7.7, 42.77], [-1.82, 4.56, 42.77], [-1.87, 9.4, 41.13], [-3.01, 2.85, 41.13], [-0.13, 4.49, 40.51], [-2.44, 6.13, 40.51], [0.12, 7.3, 40.19], [-5.0, 4.95, 40.19], [-2.69, 8.23, 38.65], [-2.19, 4.02, 38.65], [2.17, 7.76, 38.27], [-0.14, 9.4, 38.28], [-0.7, 6.14, 37.72], [-4.18, 6.11, 37.72], [-2.42, 8.62, 35.98], [-2.46, 3.64, 35.98], [-5.39, 4.39, 35.98], [0.51, 7.86, 35.98], [-4.16, 6.13, 34.29], [-0.71, 6.13, 34.25], [2.16, 7.77, 33.69], [-0.13, 9.39, 33.7], [-2.16, 4.04, 33.26], [-2.68, 8.22, 33.32], [-4.95, 4.94, 31.85], [0.09, 7.29, 31.78], [-0.13, 4.48, 31.26], [-2.47, 6.16, 31.35], [-3.02, 2.9, 30.91], [-1.89, 9.4, 30.93]], "relaxed_positions_A": [[-2.3, 9.4, 8.45], [-4.61, 8.07, 7.62], [-4.61, 6.68, 10.05], [-6.91, 4.98, 10.22], [-2.3, 9.83, 12.47], [-4.61, 8.2, 12.47], [-4.61, 6.56, 14.77], [-2.3, 11.46, 14.77], [-2.3, 9.83, 17.08], [-4.61, 8.2, 17.08], [-4.61, 6.56, 19.38], [-2.3, 11.46, 19.38], [-2.3, 9.83, 21.69], [-4.61, 8.2, 21.69], [-4.61, 6.56, 23.99], [-2.3, 11.46, 23.99], [-2.44, 9.89, 26.31], [-4.66, 8.17, 26.32], [-3.63, 7.63, 28.91], [-6.29, 4.64, 28.67], [-6.91, 9.4, 8.45], [0.0, 1.51, 7.62], [0.0, 0.12, 10.05], [2.31, 4.98, 10.22], [2.3, 3.28, 12.47], [0.0, 1.65, 12.47], [0.0, 0.0, 14.77], [2.3, 4.91, 14.77], [2.3, 3.28, 17.08], [0.0, 1.65, 17.08], [0.0, 0.0, 19.38], [2.3, 4.91, 19.38], [2.3, 3.28, 21.69], [0.0, 1.65, 21.69], [0.0, 0.0, 23.99], [2.3, 4.91, 23.99], [-6.97, 9.79, 26.25], [-0.1, 1.69, 26.2], [-0.04, 0.28, 28.66], [1.81, 4.24, 28.93], [-2.3, 2.85, 8.45], [0.0, 8.07, 7.62], [0.0, 6.68, 10.05], [-2.3, 4.98, 10.22], [-2.3, 3.28, 12.47], [0.0, 8.2, 12.47], [0.0, 6.56, 14.77], [-2.3, 4.91, 14.77], [-2.3, 3.28, 17.08], [0.0, 8.2, 17.08], [0.0, 6.56, 19.38], [-2.3, 4.91, 19.38], [-2.3, 3.28, 21.69], [0.0, 8.2, 21.69], [0.0, 6.56, 23.99], [-2.3, 4.91, 23.99], [-2.47, 3.26, 26.26], [-0.12, 8.13, 26.33], [1.33, 7.48, 28.74], [-1.99, 4.63, 28.87], [-0.02, 2.19, 42.8], [-4.86, 10.06, 42.8], [1.55, 4.42, 42.79], [-6.42, 7.84, 42.79], [2.74, 6.12, 41.15], [-7.62, 6.13, 41.15], [-4.74, 7.77, 40.53], [-7.04, 9.4, 40.53], [-4.48, 10.58, 40.21], [-0.38, 1.67, 40.21], [1.93, 4.96, 38.67], [-6.8, 7.29, 38.67], [-2.44, 11.04, 38.29], [-4.74, 12.68, 38.3], [-5.31, 9.42, 37.74], [0.44, 2.84, 37.74], [2.19, 5.34, 36.0], [-7.06, 6.92, 36.0], [-0.77, 1.12, 36.0], [-4.1, 11.14, 36.0], [0.44, 2.86, 34.28], [-5.33, 9.42, 34.28], [-2.42, 11.05, 33.7], [-4.75, 12.69, 33.68], [-6.82, 7.32, 33.35], [1.89, 4.94, 33.29], [-0.37, 1.72, 31.79], [-4.48, 10.58, 31.81], [-4.76, 7.76, 31.6], [-7.01, 9.39, 31.41], [-7.56, 6.1, 30.9], [2.79, 6.13, 30.92], [-4.63, 5.47, 42.8], [-0.25, 6.78, 42.8], [-3.06, 7.7, 42.79], [-1.81, 4.56, 42.79], [-1.86, 9.4, 41.15], [-3.01, 2.86, 41.15], [-0.13, 4.49, 40.53], [-2.44, 6.13, 40.53], [0.12, 7.31, 40.21], [-4.99, 4.95, 40.21], [-2.68, 8.23, 38.67], [-2.19, 4.02, 38.67], [2.17, 7.77, 38.29], [-0.13, 9.41, 38.3], [-0.7, 6.14, 37.74], [-4.17, 6.12, 37.74], [-2.42, 8.62, 36.0], [-2.45, 3.64, 36.0], [-5.38, 4.39, 36.0], [0.51, 7.86, 36.0], [-4.16, 6.13, 34.3], [-0.69, 6.13, 34.26], [2.16, 7.77, 33.68], [-0.12, 9.4, 33.71], [-2.17, 4.06, 33.3], [-2.67, 8.21, 33.34], [-4.93, 4.94, 31.85], [0.07, 7.31, 31.77], [-0.13, 4.47, 31.25], [-2.47, 6.16, 31.31], [-2.96, 2.87, 30.95], [-1.93, 9.41, 30.95]], "largest_force_eV_per_A": 0.046}, "notes_on_the_results": {"warnings": ["The Fermi level has reached r²SCAN's own conduction band, whose carriers hold it back, so the barriers are less sure. The edges are read just behind the relaxed atoms.", "A negative barrier's size isn't reliable, since the edges were corrected after the charge had settled, and the k-mesh misses the band's extremum. It means that there is little or no barrier, and that the other is about the gap.", "The joined cell has rearranged, moving an atom of Hg in HgCdTe₂ by 1.6 Å, and another search could end elsewhere.", "The crystals have begun to react or mix, and the values include that. These atoms have lost at least half of their shortest bonds to their own crystal, and are bonded to the other: 1 Te of HgCdTe₂ (from Hg to Zr) and 1 Hg of HgCdTe₂ (from Te to Zr)."]}, "run_times": ["structure search with the learned potential PET-MAD and D3 (124 atoms): 321 s on 16 vCPUs (AMD EPYC).", "r²SCAN+rVV10 potentials and edges of a bulk crystal in our DFT code (4 atoms): 4 s on 16 vCPUs (AMD EPYC).", "HSE06 band edges of a bulk crystal in our DFT code (4 atoms): 8 s on 16 vCPUs (AMD EPYC).", "r²SCAN+rVV10 relaxation of a slab in our DFT code, 7 runs (60 to 124 atoms): 40 to 1,106 s each on 16 vCPUs (AMD EPYC).", "r²SCAN+rVV10 single point of a slab in our DFT code, 7 runs (60 to 124 atoms): 60 to 728 s each on 16 vCPUs (AMD EPYC, Intel Xeon)."]}